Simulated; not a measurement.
{"reaction": "TaHCp2 + HCl → TaH2Cp2Cl", "what": "Oxidative addition in the gas: the metal inserts into the Cl–H bond of HCl.", "abbreviations": {"Cp": "cyclopentadienyl, C5H5"}, "about": "One reaction of two uncharged molecules in the gas. The first is a precursor for atomic layer or chemical vapour deposition, a fragment of one or the product of its earlier exchanges, and the other a co-reactant, etchant, by-product or radical that it may meet. Such reactions run where doses overlap, and are only analogues of those on a surface. The reaction was listed by rule, so the same pair may react faster in another way, and its molecules may never have been made. Each is taken as a monomer, though some, such as BH3 and many of Al's, dimerise. Formulas show which atoms are joined, and no multiple bonds.", "method": {"program": "PySCF 2.15.1, in Gaussian basis sets with density fitting. Elements beyond Kr have scalar-relativistic core potentials, and lighter ones no relativity.", "search": "The learned potential OrbMol-v2 searched each molecule's shapes, conformers and spins. It sought the path from random guesses with the bonds half made, and by drawing the free molecules together, and followed each saddle down on both sides. Isomers of one complex are taken to interconvert freely.", "structures": "The lowest few forms of each molecule and the lowest path's saddles were relaxed in ωB97X-D3(BJ), in def2-TZVP with def2-SVP on C and H. So were that path's intermediates, and the reactants' complex and the deepest one where the potential binds them by over 34 kJ/mol, in one whole spin. That functional also gave the harmonic vibrations (by finite differences), the dipoles, the Mayer bond orders and the Hirshfeld charges, whose free atoms are spherical, spin-restricted Hartree–Fock ones.", "energies": "Single points on those structures in def2-TZVPD, with no counterpoise correction. ωB97M-V is the main method, and each molecule has the spin that is lowest in it. Open shells are unrestricted, and so is a singlet saddle, pair's complex or molecule with a partly filled d shell, where ωB97X-D3(BJ) finds that lower. Those states were tested for stability only in that functional, from which the others start. The d⁰ molecules of Cr, Ru and Os were tested too, unless a doubt says otherwise, but are taken as open shells only where all four functionals prefer that by 8 kJ/mol or more, since exact exchange favours it. Other singlet molecules are restricted and untested. r²SCAN has no exact exchange, and usually puts barriers too low. Spin–orbit coupling is left out, but for the levels of free O, OH and halogen atoms, which are from separate first-order PBE0 runs in our DFT code.", "thermal_terms": "Ideal gases at 1 bar, of rigid rotors with unscaled harmonic vibrations, each in one conformer. The entropy of modes under about 100 cm⁻¹ is damped by Grimme's formula. All the methods share these terms.", "rates": "Transition-state theory from the free reactants over each saddle, with Eckart's tunnelling. That is in series with their meeting, as hard spheres 5 Å across, and with the products' parting, by detailed balance with such a meeting (or for a single product, with its falling apart at kT/h). They're forward rates, in the limit of high pressure, with any complex in a steady state. An error of 10 kJ/mol changes one eightfold at 300 °C. The shared entropies' error can be tenfold too, and isn't in the spread."}, "known_errors": ["Against measurements on small molecules, ωB97M-V missed three of our five marks. Its reaction enthalpies are off by 7 kJ/mol on average (8%) in 27 cases with no transition metal, which passed, and by 20 (24%) in 14 with one, which missed. Its 16 rates of abstraction are off threefold on average, which passed. Its 12 other rates are off twentyfold, and their changes between like cases by 106%, which missed. The worst are its only two of transition metals: Ti(NMe2)4 with NH3 is ten million times too slow, for no known reason, and Fe(CO)4 with H2, which changes spin, 20,000 times too fast. Its 20 activation energies are off by 7 kJ/mol (42%), which missed. In that order CCSD(T), which lacks that Ti case, is off by 6%, 16%, elevenfold, eightfold and 21%. Four more cases have no calculated rate. Nearly all the rates are of silanes and germanes, and none is of Mo, W, Ru, Rh or Ir, nor of an exchange between centres, a silylation, an addition to an oxo or a transfer of O.", "In 47 random cases with a rate, most of them small, a separate search from other random starts gave one over ten times higher in 1 (2%), by 300,000 times, and over ten times lower in 2.", "DFT refines only the potential's lowest saddle for a stage, unless that fails. "], "molecules": {"TaHCp2": {"spin": "triplet", "other_spins_over_it_kJ_mol": {"singlet, as one determinant that mixes spins (⟨S²⟩ is 1.00 in ωB97M-V), so the pure spin's gap can be twice this": {"ωB97M-V": 24.5, "PW6B95-D3(BJ)": 23.0, "PBE0-D3(BJ)": 22.8, "r²SCAN-D4": 19.1}}, "charges_e": ["Ta +0.24"], "dipole_D": 1.9, "symmetry_number": 2}, "HCl": {"spin": "singlet", "reacting_bonds": ["Cl–H 1.28 Å, order 0.99"], "charges_e": ["Cl -0.13"], "dipole_D": 1.26, "symmetry_number": 1}, "TaH2Cp2Cl": {"spin": "singlet", "reacting_bonds": ["Ta–Cl 2.49 Å, order 0.84", "Ta–H 1.72 Å, order 0.84"], "charges_e": ["Ta +0.35"], "dipole_D": 5.29, "symmetry_number": 1}}, "the_parted_bond_in_the_product": "Cl–H 3.86 Å, order 0.00", "reaction_enthalpy_at_298_K_kJ_mol": {"ωB97M-V": -190.1, "PW6B95-D3(BJ)": -200.4, "PBE0-D3(BJ)": -190.0, "r²SCAN-D4": -192.2, "range": "10.4 kJ/mol, 5% of their mean size", "signs": "agree"}, "of_which_zero_point_kJ_mol": 16.2, "reaction_entropy_at_298_K_J_mol_K": -162.4, "ωB97M-V_reaction_free_energy_at_1_bar_kJ_mol": {"100 °C": -129.5, "200 °C": -113.0, "300 °C": -96.6, "400 °C": -80.2}, "paths": [{"whole_spin": "singlet", "tries": 88, "path": "The lowest found. A lower one may exist.", "stages": [{"no_barrier": "On the potential the free reactants can fall together into the product with no barrier. ωB97X-D3(BJ) single points at 19 places on that approach, from +30 to -225 kJ/mol over those molecules in their lowest spins, show none over 4 kJ/mol, though one between two of them wouldn't show, and that functional and basis tend to bind more than ωB97M-V does."}]}, {"whole_spin": "triplet", "tries": 276, "path": "None was found, which doesn't show that the reaction is slow."}], "rates": {"whole_spin": "singlet", "no_saddle": "The methods enter only by the reaction's free energy, so their agreement says nothing of the rate's error.", "°C": [100, 200, 300, 400], "log10_rate_constant_cm3_per_molecule_and_s": {"hard spheres": [-9.4, -9.4, -9.3, -9.3]}, "ωB97M-V_log10_chance_per_collision": [0.0, 0.0, 0.0, 0.0], "ωB97M-V_limited_at_300_°C_by": "the reactants' meeting, so this is only a ceiling, and the need to line up can make the real rate far lower"}, "doubts": ["A single product has to lose its energy in collisions, so at a reactor's low pressure the rate can be far lower, or the product may fall apart in another way.", "An open 5d shell has strong spin–orbit coupling, which is left out, and can move these energies by tens of kJ/mol.", "Some of these results are doubtful; see the notes after them."], "notes_on_the_results": {"doubts": ["The rate is the singlet path's, which the reactants in their lowest spins can reach only by a change of spin. That crossing wasn't calculated, and can make it far slower.", "The product's values are for its lowest isomer, whose new ligands are 132° apart. The path may end in a higher isomer that has them side by side, and no way between the two was sought."]}, "run_times": ["search over shapes, conformers and spins, with the learned potential OrbMol-v2, 3 runs (2 to 24 atoms): 10 to 265 s each on 4 vCPUs (AMD EPYC).", "ωB97X-D3(BJ) relaxations and vibrations, and single points in four functionals, in PySCF, 2 runs (22 to 24 atoms): 2,436 to 4,456 s each on 8 vCPUs (AMD EPYC).", "ωB97X-D3(BJ) relaxations and vibrations, and single points in four functionals, in PySCF (2 atoms): 8 s on 4 vCPUs (AMD EPYC).", "search for a reaction's path, with the learned potential OrbMol-v2, 3 runs (24 atoms): 911 to 1,637 s each on 16 vCPUs (AMD EPYC).", "ωB97X-D3(BJ) single points along a path, in PySCF (24 atoms): 1,594 s on 8 vCPUs (AMD EPYC)."]}